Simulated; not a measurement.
{"material": "P2₁/c Co₂Al₉(001) on P6₃cm YInO₃(10-10)", "family": "metals on semiconductors and insulators", "design": {"substrate": "YInO3", "film": "Co2Al9", "fit": 1}, "method": "One abrupt interface between two stoichiometric slabs in vacuum, at 0 K, with the film strained to the substrate. Indices are on the axes of each space group's standard setting. Each crystal was relaxed beforehand in r²SCAN+rVV10 in VASP. The learned potential PET-MAD ranked its faces and endings, and with D3 chose the arrangement, and but for magnetic metals and some other magnets set the film's thinning and inner displacements and each slab's far face, which DFT holds as they are. r²SCAN+rVV10 in our DFT code (PAW, 480 eV, dipole correction) relaxed up to 6 Å on each side of the interface, and the same atoms of each slab alone, for up to three pairs of endings. The values are those of the pair with the highest work of separation less the cost of its two cuts, which is the potential's less what the bare slabs gain in DFT. Band edges are those of the unstrained bulk crystals in HSE06, plus any spin–orbit shift from r²SCAN in VASP, lined up by the atoms' potentials in each slab's middle, and followed to the interface along any field there.", "check_against_measurements": {"summary": "The barriers were compared with published measurements on 249 pairs, whatever face was measured and with a pair's two barriers related by its measured gap, and were 0.45 eV off for electrons and 0.53 for holes (root mean square), with the largest misses on wide gaps. Their differences between two substrates under one metal beat predicting none, though for electrons only narrowly without the gaps of over 5 eV, but those between two metals on one substrate didn't: they were 0.44 eV off against 0.38, though 70% of those measured at 0.2 eV or more had the right sign. The works were compared with those of 62 pairs, mostly from liquid drops on ceramics or glass and then raised by 28% (the median by which the solid metals' calculated surface energies exceed their liquids' measured surface tensions), and were 0.76 J/m² too high on average, most of all on nitrides, SiC and diamond, and their differences were worse than predicting none (1.04 against 0.54 J/m²). The dipole is unchecked. Where two metals' barriers were calculated to differ by 0.65 eV or more, the measured difference was typically a third of that, so a ranking of metals is the calculation's, and may not hold in real contacts. The 25 electron barriers that were calculated at 0.6 eV or less, with 1.5 eV or more for holes, were 0.5 eV too low on average. About a fifth of the library was added after this comparison: most of its magnets, ordered alloys and semimetals, every crystal of over 24 atoms, and those with Pr, Nd or a noble gas. Eleven electron barriers with those metals, seven of them Cr's, were then 0.77 eV off, or 0.43 without Cr on BN, which was 2.2 eV too low. Three more were stopped unfinished.", "properties": {"electron barrier": {"bar": "missed, with an error in a change of substrate of 0.63 eV, against a bar of 0.40 and 1.31 for predicting no change", "least_change_taken_as_resolved": "0.65 eV"}, "hole barrier": {"bar": "missed, with an error in a change of substrate of 0.80 eV, against a bar of 0.40 and 1.71 for predicting no change", "least_change_taken_as_resolved": "0.8 eV"}}, "failed": {"a barrier's change between two metals on one substrate": "an error of 0.44 eV, against a bar of 0.40 and 0.38 for predicting no change", "work of separation": "an error in a change of 1.04 J/m², against a bar of 0.45 and 0.54 for predicting no change"}}, "known_limit": "Against measurements of liquid metals on crystals with a gap, this method's works of separation did worse than predicting no change. They are those of ideal, clean faces, and can be many times the measured ones, above all on diamond, SiC and nitrides.", "warnings": ["Only those faces of YInO₃ that have small cells were tried, so it may have one of lower energy.", "Nothing tests how far the two crystals would react in time, or whether this interface could be grown. Other faces, endings or oxygen contents can give very different values."], "caution": "Some of these results are doubtful; see the notes after them.", "substrate": {"formula": "YInO3", "space_group": "P6_3cm", "lattice_lengths_A": [6.275, 6.275, 12.263], "face": "(10-10)", "cells_in_the_ending": 1, "outer_planes_before_relaxing": "Y₂In₂O₆, Y₂In₂O₄ at 1.8 Å, O₂ at 2.0 Å", "on_the_relaxed_bare_face": "each element's outermost atom lies at a depth of 0.0 Å for O, 0.1 Å for In and 0.3 Å for Y", "hse06_gap_eV": 3.57, "r2scan_rvv10_gap_without_spin_orbit_coupling_eV": 2.59, "spin_orbit_coupling_included": true, "bare_ionisation_energy_eV": 6.43, "bare_electron_affinity_eV": 2.86}, "film": {"formula": "Co2Al9", "space_group": "P2_1/c", "lattice_lengths_A": [6.127, 6.216, 8.448], "face": "(001)", "cells_in_the_ending": 1, "outer_planes_before_relaxing": "Co, Al₂ at 0.5 Å, Al₂ at 0.9 Å, Co at 1.4 Å", "on_the_relaxed_bare_face": "each element's outermost atom lies at a depth of 0.0 Å for Co and 0.1 Å for Al", "note": "The lattice lengths are the unstrained crystal's, and the bare levels the strained film's.", "bare_work_function_eV": 4.42}, "fit": "2 cells of Co₂Al₉(001) on 1 of YInO₃(10-10), with [010] along [1-210], in 77.0 Å² and 186 atoms; the film is strained by +1.0% and +0.1% in the plane and −0.1% along its normal", "values": {"electron_barrier_eV": -0.08, "hole_barrier_eV": 3.65, "work_of_separation_J_per_m2": 2.29, "shortest_distance_across_A": 1.76, "interface_dipole_eV": 1.64}, "standard_errors": {"electron_barrier_eV": 0.2, "hole_barrier_eV": 0.2, "interface_dipole_eV": 0.2}, "definitions": {"electron_barrier_eV": "The substrate's conduction edge less the Fermi level.", "hole_barrier_eV": "The Fermi level less the substrate's valence edge.", "work_of_separation_J_per_m2": "The energy to part the interface into two relaxed slabs, with the film still strained.", "shortest_distance_across_A": "The shortest distance between an atom of the substrate and one of the film.", "interface_dipole_eV": "How far joining raises the film's levels against the substrate's, from where a common vacuum level puts them.", "standard_errors": "Rough allowances for tied endings, a field in a slab, charge in r²SCAN's bands or a semimetal's gap on the k-mesh. They aren't statistical, and leave out the method's own error."}, "search": ["the learned potential PET-MAD, with D3's dispersion, relaxed 96 placings of 6 pairs of endings, and has a work of separation of 2.55 J/m² for this one", "YInO₃ ends, before relaxing and in one cell of its face, in Y₂In₂O₆, Y₂In₂O₄ at 1.8 Å, O₂ at 2.0 Å", "Co₂Al₉ ends, before relaxing and in one cell of its face, in Co, Al₂ at 0.5 Å, Al₂ at 0.9 Å, Co at 1.4 Å"], "other_endings": ["in the same DFT with YInO₃ ending in Y₂In₂O₄, O₂ at 0.3 Å, Y₂In₂O₆ at 2.0 Å and Co₂Al₉ ending in Al, Al₃ at 0.4 Å, Al at 0.7 Å, Co at 1.8 Å, which ranks 0.26 J/m² behind: electron barrier 0.00 eV, hole barrier 3.58 eV, dipole +1.26 eV and work of separation 2.05 J/m², with a bare ionisation energy of 6.46 eV for YInO₃, a bare work function of 4.14 eV for Co₂Al₉ and Al–O nearest across (its joined cell's furthest atom, of Al, moved 1.28 Å; less sure, for charge in r²SCAN's own bands, a negative barrier and a rearranged joined cell)", "in the same DFT with YInO₃ ending in Y₂In₂O₄, O₂ at 0.3 Å, Y₂In₂O₄ at 1.9 Å, O₂ at 2.1 Å, which ranks 0.31 J/m² behind: electron barrier 0.04 eV, hole barrier 3.53 eV, dipole +1.51 eV and work of separation 1.98 J/m², with a bare ionisation energy of 6.43 eV for YInO₃ and Al–O nearest across (its joined cell's furthest atom, of Al, moved 0.95 Å; less sure, for charge in r²SCAN's own bands)"], "bonding": "shortest distance across 1.76 Å (Al–O, the film's atom first); contacts within 1.17 times their covalent radii and 0.7 Å of both atoms' shortest: Al–O 7.8 per nm² at 1.76–1.88 Å, Co–In 2.6 per nm² at 2.46–2.57 Å, Al–In 1.3 per nm² at 2.96 Å, Co–Y 2.6 per nm² at 3.14–3.21 Å, Al–Y 1.3 per nm² at 3.27 Å", "structure": {"cell_A": [[6.275, 0.0, 0.0], [0.0, 12.263, 0.0], [0.0, 0.0, 46.08]], "symbols": "O O Y Y In In O O O O O O Y Y In In O O O O Y Y In In O O O O O O O O Y Y In In O O O O O O Y Y In In O O O O Y Y In In O O O O O O O O Y Y In In O O O O O O Y Y In In O O O O Y Y In In O O O O O O O O Y Y In In O O O O O O Y Y In In O O O O Y Y In In O O O O O O Al Al Al Al Al Co Al Al Al Al Co Al Al Al Al Al Co Al Al Al Al Co Al Al Al Al Al Co Al Al Al Al Co Al Al Al Al Al Co Al Al Al Al Co Al Al Al Al Al Co Al Al Al Al Co Al Al Al Al Al Co Al Al Al Al Co", "substrate_atoms": 120, "positions_from_the_learned_potential_A": [[1.05, 11.01, 6.61], [5.23, 4.88, 6.61], [3.15, 11.76, 6.92], [3.13, 5.63, 6.92], [1.31, 9.0, 6.83], [4.97, 2.86, 6.83], [3.36, 9.47, 6.68], [2.92, 3.33, 6.68], [1.33, 6.98, 6.87], [4.95, 0.85, 6.87], [2.01, 0.74, 8.36], [4.27, 6.88, 8.36], [6.27, 5.75, 8.47], [0.01, 11.88, 8.47], [2.02, 2.84, 8.48], [4.25, 8.97, 8.48], [6.24, 3.19, 8.54], [0.04, 9.32, 8.54], [2.15, 4.98, 8.74], [4.13, 11.11, 8.74], [3.14, 0.08, 10.38], [3.13, 6.21, 10.38], [1.07, 9.02, 10.35], [5.21, 2.88, 10.35], [3.18, 8.62, 10.31], [3.1, 2.49, 10.31], [1.22, 11.11, 10.33], [5.06, 4.98, 10.32], [0.87, 6.94, 10.34], [5.41, 0.81, 10.35], [4.1, 11.11, 12.0], [2.18, 4.98, 12.0], [6.28, 11.89, 12.15], [6.28, 5.76, 12.15], [4.18, 9.01, 12.15], [2.09, 2.88, 12.15], [6.28, 9.36, 12.15], [6.28, 3.23, 12.15], [4.28, 6.93, 12.31], [2.0, 0.8, 12.31], [5.14, 0.8, 13.8], [1.14, 6.93, 13.8], [3.14, 5.76, 13.96], [3.14, 11.89, 13.96], [5.23, 2.88, 13.96], [1.05, 9.01, 13.96], [3.14, 3.23, 13.96], [3.14, 9.36, 13.96], [5.32, 4.98, 14.11], [0.96, 11.11, 14.11], [6.28, 0.06, 15.77], [6.28, 6.19, 15.77], [4.18, 9.01, 15.77], [2.09, 2.88, 15.77], [6.28, 8.61, 15.77], [6.28, 2.48, 15.77], [4.36, 11.11, 15.77], [1.92, 4.98, 15.77], [4.0, 6.93, 15.77], [2.28, 0.8, 15.77], [0.96, 11.11, 17.43], [5.32, 4.98, 17.43], [3.14, 11.89, 17.58], [3.14, 5.76, 17.58], [1.05, 9.01, 17.58], [5.23, 2.88, 17.58], [3.14, 9.36, 17.58], [3.14, 3.23, 17.58], [1.14, 6.93, 17.74], [5.14, 0.8, 17.74], [2.0, 0.8, 19.24], [4.28, 6.93, 19.24], [0.0, 5.76, 19.4], [0.0, 11.89, 19.4], [2.09, 2.88, 19.4], [4.18, 9.01, 19.4], [0.0, 3.23, 19.4], [0.0, 9.36, 19.4], [2.18, 4.98, 19.55], [4.1, 11.11, 19.55], [3.14, 0.06, 21.21], [3.14, 6.19, 21.21], [1.05, 9.01, 21.21], [5.23, 2.88, 21.21], [3.14, 8.61, 21.21], [3.14, 2.48, 21.21], [1.22, 11.11, 21.21], [5.06, 4.98, 21.21], [0.86, 6.93, 21.21], [5.41, 0.8, 21.21], [4.09, 11.09, 22.85], [2.23, 4.96, 22.96], [6.25, 11.87, 22.92], [0.01, 5.75, 22.96], [4.17, 8.99, 23.03], [2.13, 2.87, 23.08], [6.25, 9.32, 23.0], [0.02, 3.22, 23.02], [4.27, 6.93, 23.24], [2.02, 0.8, 23.22], [5.07, 0.81, 24.63], [1.17, 6.94, 24.6], [3.14, 5.76, 24.88], [3.13, 11.87, 24.75], [5.26, 2.92, 24.82], [1.03, 9.03, 24.79], [3.15, 3.17, 24.97], [3.14, 9.44, 24.86], [5.3, 5.02, 24.99], [0.95, 11.12, 24.84], [0.06, 0.14, 26.33], [0.03, 6.31, 26.46], [3.54, 9.24, 26.91], [2.57, 2.71, 26.97], [0.43, 8.53, 26.7], [0.32, 2.45, 26.37], [4.82, 10.98, 26.91], [1.96, 5.17, 26.77], [4.19, 7.15, 26.84], [2.31, 0.36, 26.75], [4.69, 5.14, 39.47], [5.99, 7.7, 39.36], [1.02, 9.98, 39.39], [2.31, 6.37, 39.29], [3.45, 8.85, 38.93], [0.31, 5.75, 38.08], [5.58, 9.75, 37.35], [4.43, 6.69, 37.3], [1.31, 7.86, 37.14], [2.39, 10.87, 37.12], [3.47, 8.79, 36.51], [0.37, 5.7, 35.55], [5.43, 8.16, 35.15], [4.2, 10.57, 35.14], [2.97, 6.85, 35.09], [1.78, 9.31, 34.81], [4.95, 6.19, 33.76], [6.07, 10.27, 33.09], [0.89, 7.16, 33.16], [3.87, 8.12, 32.88], [2.74, 11.44, 32.9], [1.84, 9.29, 32.22], [4.9, 6.1, 31.35], [6.13, 8.45, 31.01], [1.01, 10.81, 30.46], [2.34, 7.49, 30.53], [3.95, 9.95, 31.1], [0.23, 6.62, 29.58], [4.78, 11.16, 28.74], [4.34, 7.32, 28.7], [0.88, 8.61, 28.39], [2.14, 5.21, 28.54], [2.78, 9.67, 29.19], [4.69, 11.27, 39.47], [5.99, 1.57, 39.36], [1.02, 3.84, 39.39], [2.31, 0.24, 39.29], [3.45, 2.72, 38.93], [0.31, 11.88, 38.08], [5.58, 3.62, 37.35], [4.43, 0.55, 37.3], [1.31, 1.73, 37.14], [2.39, 4.74, 37.12], [3.47, 2.66, 36.51], [0.37, 11.83, 35.55], [5.43, 2.03, 35.15], [4.2, 4.44, 35.14], [2.97, 0.71, 35.09], [1.78, 3.18, 34.81], [4.95, 0.06, 33.76], [6.01, 4.11, 33.2], [0.79, 1.07, 33.26], [3.93, 2.14, 32.98], [2.84, 5.26, 32.93], [1.78, 3.14, 32.34], [5.06, 0.11, 31.43], [6.17, 2.55, 30.92], [1.12, 4.91, 30.89], [2.16, 1.03, 31.0], [3.61, 3.69, 30.89], [0.12, 0.62, 29.51], [5.11, 4.76, 29.07], [4.17, 1.62, 29.27], [0.0, 2.68, 28.12], [2.18, 12.05, 28.46], [1.96, 2.8, 29.45]], "relaxed_positions_A": [[1.05, 11.01, 6.61], [5.23, 4.88, 6.61], [3.15, 11.76, 6.92], [3.13, 5.63, 6.92], [1.31, 9.0, 6.83], [4.97, 2.86, 6.83], [3.36, 9.47, 6.68], [2.92, 3.33, 6.68], [1.33, 6.98, 6.87], [4.95, 0.85, 6.87], [2.01, 0.74, 8.36], [4.27, 6.88, 8.36], [6.27, 5.75, 8.47], [0.01, 11.88, 8.47], [2.02, 2.84, 8.48], [4.25, 8.97, 8.48], [6.24, 3.19, 8.54], [0.04, 9.32, 8.54], [2.15, 4.98, 8.74], [4.13, 11.11, 8.74], [3.14, 0.08, 10.38], [3.13, 6.21, 10.38], [1.07, 9.02, 10.35], [5.21, 2.88, 10.35], [3.18, 8.62, 10.31], [3.1, 2.49, 10.31], [1.22, 11.11, 10.33], [5.06, 4.98, 10.32], [0.87, 6.94, 10.34], [5.41, 0.81, 10.35], [4.1, 11.11, 12.0], [2.18, 4.98, 12.0], [6.28, 11.89, 12.15], [6.28, 5.76, 12.15], [4.18, 9.01, 12.15], [2.09, 2.88, 12.15], [6.28, 9.36, 12.15], [6.28, 3.23, 12.15], [4.28, 6.93, 12.31], [2.0, 0.8, 12.31], [5.14, 0.8, 13.8], [1.14, 6.93, 13.8], [3.14, 5.76, 13.96], [3.14, 11.89, 13.96], [5.23, 2.88, 13.96], [1.05, 9.01, 13.96], [3.14, 3.23, 13.96], [3.14, 9.36, 13.96], [5.32, 4.98, 14.11], [0.96, 11.11, 14.11], [6.28, 0.06, 15.77], [6.28, 6.19, 15.77], [4.18, 9.01, 15.77], [2.09, 2.88, 15.77], [6.28, 8.61, 15.77], [6.28, 2.48, 15.77], [4.36, 11.11, 15.77], [1.92, 4.98, 15.77], [4.0, 6.93, 15.77], [2.28, 0.8, 15.77], [0.96, 11.11, 17.43], [5.32, 4.98, 17.43], [3.14, 11.89, 17.58], [3.14, 5.76, 17.58], [1.05, 9.01, 17.58], [5.23, 2.88, 17.58], [3.14, 9.36, 17.58], [3.14, 3.23, 17.58], [1.14, 6.93, 17.74], [5.14, 0.8, 17.74], [2.0, 0.8, 19.24], [4.28, 6.93, 19.24], [0.0, 5.76, 19.4], [0.0, 11.89, 19.4], [2.09, 2.88, 19.4], [4.18, 9.01, 19.4], [0.0, 3.23, 19.4], [0.0, 9.36, 19.4], [2.18, 4.98, 19.55], [4.1, 11.11, 19.55], [3.14, 0.06, 21.21], [3.14, 6.19, 21.21], [1.05, 9.01, 21.21], [5.23, 2.88, 21.21], [3.14, 8.61, 21.21], [3.14, 2.48, 21.21], [1.22, 11.11, 21.21], [5.06, 4.98, 21.21], [0.86, 6.93, 21.21], [5.41, 0.8, 21.21], [4.1, 11.08, 22.84], [2.22, 4.96, 22.93], [6.26, 11.87, 22.93], [0.01, 5.74, 22.98], [4.17, 8.99, 23.05], [2.13, 2.87, 23.09], [6.26, 9.34, 23.0], [0.02, 3.23, 23.02], [4.27, 6.93, 23.22], [2.03, 0.79, 23.21], [5.08, 0.8, 24.61], [1.17, 6.94, 24.57], [3.13, 5.75, 24.89], [3.15, 11.86, 24.77], [5.26, 2.92, 24.84], [1.05, 9.03, 24.8], [3.16, 3.2, 24.96], [3.16, 9.45, 24.88], [5.3, 5.04, 24.96], [0.96, 11.12, 24.82], [0.07, 0.12, 26.33], [0.01, 6.32, 26.45], [3.53, 9.23, 26.95], [2.61, 2.75, 26.99], [0.38, 8.55, 26.69], [0.35, 2.43, 26.35], [4.78, 11.01, 26.9], [1.94, 5.19, 26.75], [4.17, 7.14, 26.87], [2.3, 0.36, 26.73], [4.7, 5.15, 39.52], [6.0, 7.71, 39.41], [1.03, 9.98, 39.43], [2.32, 6.38, 39.33], [3.47, 8.86, 38.97], [0.33, 5.76, 38.13], [5.59, 9.76, 37.39], [4.44, 6.69, 37.35], [1.32, 7.87, 37.19], [2.4, 10.88, 37.17], [3.49, 8.8, 36.55], [0.38, 5.71, 35.6], [5.44, 8.17, 35.2], [4.22, 10.58, 35.19], [2.98, 6.85, 35.13], [1.79, 9.32, 34.85], [4.96, 6.2, 33.81], [6.09, 10.26, 33.13], [0.89, 7.18, 33.16], [3.89, 8.16, 32.95], [2.77, 11.45, 32.9], [1.86, 9.31, 32.19], [4.92, 6.14, 31.38], [6.19, 8.47, 30.99], [0.99, 10.88, 30.45], [2.36, 7.48, 30.55], [3.98, 9.9, 31.08], [0.26, 6.61, 29.56], [4.72, 11.22, 28.73], [4.37, 7.28, 28.73], [0.91, 8.55, 28.37], [2.02, 5.21, 28.53], [2.73, 9.69, 29.23], [4.7, 11.28, 39.52], [6.0, 1.58, 39.41], [1.03, 3.85, 39.43], [2.32, 0.25, 39.33], [3.47, 2.72, 38.97], [0.33, 11.89, 38.13], [5.59, 3.63, 37.39], [4.44, 0.56, 37.35], [1.32, 1.74, 37.19], [2.4, 4.75, 37.17], [3.49, 2.67, 36.55], [0.38, 11.84, 35.6], [5.44, 2.04, 35.2], [4.22, 4.45, 35.19], [2.98, 0.72, 35.13], [1.79, 3.19, 34.85], [4.96, 0.07, 33.81], [6.03, 4.12, 33.24], [0.79, 1.07, 33.28], [3.95, 2.15, 33.01], [2.87, 5.27, 32.96], [1.78, 3.15, 32.38], [5.05, 0.13, 31.45], [6.16, 2.56, 30.94], [1.13, 4.95, 30.95], [2.14, 1.07, 31.02], [3.6, 3.7, 30.89], [0.09, 0.63, 29.5], [5.18, 4.74, 29.09], [4.16, 1.66, 29.26], [0.01, 2.63, 28.1], [2.16, 12.15, 28.47], [1.92, 2.82, 29.47]], "largest_force_eV_per_A": 0.043}, "notes_on_the_results": {"warnings": ["The Fermi level has reached r²SCAN's own conduction band, whose carriers hold it back, so the barriers are less sure. The edges are read just behind the relaxed atoms.", "A negative barrier's size isn't reliable, since the edges were corrected after the charge had settled, and the k-mesh misses the band's extremum. It means that there is little or no barrier, and that the other is about the gap.", "The joined cell has rearranged, moving an atom of Co in Co₂Al₉ by 2.1 Å, and another search could end elsewhere."]}, "run_times": ["structure search with the learned potential PET-MAD and D3 (186 atoms): 1,141 s on 16 vCPUs (AMD EPYC).", "r²SCAN+rVV10 potentials and edges of a bulk crystal in our DFT code (30 atoms): 14 s on 16 vCPUs (Intel Xeon).", "HSE06 band edges of a bulk crystal in our DFT code (30 atoms): 16 s on 60 vCPUs (AMD EPYC).", "r²SCAN+rVV10 relaxation of a slab in our DFT code, 8 runs (66 to 186 atoms): 83 to 1,156 s each on 16 vCPUs (AMD EPYC, Intel Xeon).", "r²SCAN+rVV10 single point of a slab in our DFT code, 3 runs (186 atoms): 318 to 445 s each on 60 vCPUs (AMD EPYC, Intel Xeon).", "r²SCAN+rVV10 single point of a slab in our DFT code, 5 runs (66 to 120 atoms): 87 to 353 s each on 16 vCPUs (AMD EPYC, Intel Xeon)."]}